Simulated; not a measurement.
{"formula": "Fr4AuCl3", "space_group": "Cmmm", "property": "band gap", "method": {"name": "HSE06, without phonons or spin–orbit coupling, but for the values that name the coupling", "program": "dft", "known_error": "In our tests on 150 semiconductors to which it gave 1 to 4 eV, HSE06 missed the measured gap by 0.3 eV on average, and was up to about 1 eV too narrow in ionic ones."}, "notes": ["The change that spin–orbit coupling makes to the gap is from HSE06 made self-consistent with it.", "In our tests on 16 gaps under 4 eV, HSE06 with the coupling was 0.2 eV narrower than measured on average, and it can be 1 eV narrower in an ionic crystal.", "Coordinates of k are in the reciprocal axes of the conventional cell.", "The remaining notes are on the crystal's structure and ground state.", "Nearly all the compounds of Fr from which the hull is built are copies of like elements' compounds, so a missing competing phase is likelier than usual."], "structure": {"cell": {"a": 10.078, "b": 14.208, "c": 5.011}, "sites": [["Fr", "4g", 0.2442, 0, 0], ["Fr", "4j", 0, 0.2476, 0.5], ["Au", "2c", 0.5, 0, 0.5], ["Cl", "2d", 0, 0, 0.5], ["Cl", "4e", 0.25, 0.25, 0]], "relaxed_in": "r²SCAN+rVV10", "starting_structure": "a guess, made by putting other elements into another crystal's structure, with its cell estimated from like compounds, by learned potentials and a fit to DFT's volumes"}, "values": {"band_gap_eV": 3.63, "gap_type": "indirect", "valence_top_at": "zone-boundary point k = (0.5, 0.5, 0.5)", "conduction_bottom_at": "zone-boundary point k = (0.5, 0.5, 0)", "least_direct_gap_eV": 3.9, "least_direct_gap_at": "zone-boundary point k = (0.5, 0.5, 0)", "band_gap_with_spin_orbit_eV": 3.55, "least_direct_gap_with_spin_orbit_eV": 3.81}, "ground_state": {"method": "r²SCAN+rVV10", "program": "dft", "energy_above_hull_meV_per_atom": 66, "band_gap_eV": 3.33, "band_gap_with_spin_orbit_eV": 3.24, "magnetic_order": "none"}, "run_times": {"this_property": ["HSE06 single point with band energies, 2 runs (8 atoms, bands at 1 k-point): 10 s (16 k-points) and 11 s (12 k-points) on 16 vCPUs (Intel Xeon).", "HSE06+SOC single point with band energies (8 atoms, 12 k-points, bands at 1 k-point): 5.4 min on 32 vCPUs (Intel Xeon).", "Together these used 3.0 vCPU-hours."]}}